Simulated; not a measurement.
{"material": "I4/m Nb₅Se₄(110) on P-4m2 Si₃Ge(210) [diamond structure (310)]", "family": "metals on semiconductors and insulators", "design": {"substrate": "Si3Ge", "film": "Nb5Se4", "fit": 1}, "method": "One abrupt interface between two stoichiometric slabs in vacuum, at 0 K, with the film strained to the substrate. Indices are on the axes of each space group's standard setting. Each crystal was relaxed beforehand in r²SCAN+rVV10 in VASP. The learned potential PET-MAD ranked its faces and endings, and with D3 chose the arrangement, and but for magnetic metals and some other magnets set the film's thinning and inner displacements and each slab's far face, which DFT holds as they are. r²SCAN+rVV10 in our DFT code (PAW, 480 eV, dipole correction) relaxed up to 6 Å on each side of the interface, and the same atoms of each slab alone, for up to three pairs of endings. The values are those of the pair with the highest work of separation less the cost of its two cuts, which is the potential's less what the bare slabs gain in DFT. Band edges are those of the unstrained bulk crystals in HSE06, plus any spin–orbit shift from r²SCAN in VASP, lined up by the atoms' potentials in each slab's middle, and followed to the interface along any field there.", "check_against_measurements": {"summary": "The barriers were compared with published measurements on 249 pairs, whatever face was measured and with a pair's two barriers related by its measured gap, and were 0.45 eV off for electrons and 0.53 for holes (root mean square), with the largest misses on wide gaps. Their differences between two substrates under one metal beat predicting none, though for electrons only narrowly without the gaps of over 5 eV, but those between two metals on one substrate didn't: they were 0.44 eV off against 0.38, though 70% of those measured at 0.2 eV or more had the right sign. The works were compared with those of 62 pairs, mostly from liquid drops on ceramics or glass and then raised by 28% (the median by which the solid metals' calculated surface energies exceed their liquids' measured surface tensions), and were 0.76 J/m² too high on average, most of all on nitrides, SiC and diamond, and their differences were worse than predicting none (1.04 against 0.54 J/m²). The dipole is unchecked. Where two metals' barriers were calculated to differ by 0.65 eV or more, the measured difference was typically a third of that, so a ranking of metals is the calculation's, and may not hold in real contacts. The 25 electron barriers that were calculated at 0.6 eV or less, with 1.5 eV or more for holes, were 0.5 eV too low on average. About a fifth of the library was added after this comparison: most of its magnets, ordered alloys and semimetals, every crystal of over 24 atoms, and those with Pr, Nd or a noble gas. Eleven electron barriers with those metals, seven of them Cr's, were then 0.77 eV off, or 0.43 without Cr on BN, which was 2.2 eV too low. Three more were stopped unfinished.", "properties": {"electron barrier": {"bar": "missed, with an error in a change of substrate of 0.63 eV, against a bar of 0.40 and 1.31 for predicting no change", "least_change_taken_as_resolved": "0.65 eV"}, "hole barrier": {"bar": "missed, with an error in a change of substrate of 0.80 eV, against a bar of 0.40 and 1.71 for predicting no change", "least_change_taken_as_resolved": "0.8 eV"}}, "failed": {"a barrier's change between two metals on one substrate": "an error of 0.44 eV, against a bar of 0.40 and 0.38 for predicting no change", "work of separation": "an error in a change of 1.04 J/m², against a bar of 0.45 and 0.54 for predicting no change"}}, "known_limit": "Against measurements of liquid metals on crystals with a gap, this method's works of separation did worse than predicting no change. They are those of ideal, clean faces, and can be many times the measured ones, above all on diamond, SiC and nitrides.", "warnings": ["Under this face, Si₃Ge's ordered cell has planes with unlike shares of Si and Ge, where a random alloy's are alike. So its bare levels and the values belong to this ordering and ending, and needn't be the alloy's.", "Si₃Ge is a small ordered cell, which stands for a crystal whose mixed atoms are usually disordered. Its gap and band edges may differ from a random one's by a few tenths of an eV.", "Nothing tests how far the two crystals would react in time, or whether this interface could be grown. Other faces, endings or oxygen contents can give very different values."], "caution": "Some of these results are doubtful; see the notes after them.", "substrate": {"formula": "Si3Ge", "space_group": "P-4m2", "lattice_lengths_A": [3.868, 3.868, 5.496], "face": "(210)", "cells_in_the_ending": 1, "outer_planes_before_relaxing": "Si, SiGe at 0.9 Å, Si₂ at 1.7 Å, SiGe at 2.6 Å (the cut goes through a plane of Si₂, and leaves it partly filled, with Si)", "on_the_relaxed_bare_face": "each element's outermost atom lies at a depth of 0.0 Å for Si and 1.1 Å for Ge", "hse06_gap_eV": 0.82, "r2scan_rvv10_gap_without_spin_orbit_coupling_eV": 0.47, "spin_orbit_coupling_included": true, "bare_ionisation_energy_eV": 5.1, "bare_electron_affinity_eV": 4.27}, "film": {"formula": "Nb5Se4", "space_group": "I4/m", "lattice_lengths_A": [9.904, 9.904, 3.444], "face": "(110)", "cells_in_the_ending": 1, "outer_planes_before_relaxing": "NbSe, Se at 0.8 Å, Nb at 1.9 Å, Nb at 2.4 Å", "on_the_relaxed_bare_face": "each element's outermost atom lies at a depth of 0.0 Å for Se and 0.7 Å for Nb", "note": "The lattice lengths are the unstrained crystal's, and the bare levels the strained film's.", "bare_work_function_eV": 3.89}, "fit": "4 cells of Nb₅Se₄(110) on 2 of Si₃Ge(210), with [1-13] along [1-20], in 95.1 Å² and 188 atoms; the film is strained by +1.6% and −3.1% in the plane and +0.5% along its normal", "values": {"electron_barrier_eV": 0.6, "hole_barrier_eV": 0.23, "work_of_separation_J_per_m2": 1.3, "shortest_distance_across_A": 2.57, "interface_dipole_eV": -0.98}, "standard_errors": {}, "definitions": {"electron_barrier_eV": "The substrate's conduction edge less the Fermi level.", "hole_barrier_eV": "The Fermi level less the substrate's valence edge.", "work_of_separation_J_per_m2": "The energy to part the interface into two relaxed slabs, with the film still strained.", "shortest_distance_across_A": "The shortest distance between an atom of the substrate and one of the film.", "interface_dipole_eV": "How far joining raises the film's levels against the substrate's, from where a common vacuum level puts them."}, "search": ["the learned potential PET-MAD, with D3's dispersion, relaxed 32 placings, and has a work of separation of 1.47 J/m² for this one", "Si₃Ge ends, before relaxing and in one cell of its face, in Si, SiGe at 0.9 Å, Si₂ at 1.7 Å, SiGe at 2.6 Å (the cut goes through a plane of Si₂, and leaves it partly filled, with Si)", "Nb₅Se₄ ends, before relaxing and in one cell of its face, in NbSe, Se at 0.8 Å, Nb at 1.9 Å, Nb at 2.4 Å", "Si₃Ge's indices are on its ordered cell's axes, and its (210) is the (310) face of its parent diamond structure", "the far face of Si₃Ge, away from the interface, is capped with hydrogen, which the count of atoms includes"], "other_endings": [], "bonding": "shortest distance across 2.57 Å (Nb–Ge, the film's atom first); contacts within 1.17 times their covalent radii and 0.7 Å of both atoms' shortest: Nb–Ge 2.1 per nm² at 2.57–3.10 Å, Nb–Si 6.3 per nm² at 2.58–2.84 Å", "structure": {"cell_A": [[0.0, 8.649, 0.0], [-10.992, 0.0, 0.0], [0.0, 0.0, 50.4]], "symbols": "Si Ge Si Si Si Ge Si Si Si Ge Si Si Si Ge Si Si Si Ge Si Si Si Ge Si Si Si Ge Si Si Si Ge Si Si Si Ge Si Si Si Ge Si Si Si Ge Si Si Si Ge Si Si Si Ge Si Si H H H H H H Si Ge Si Si Si Ge Si Si Si Ge Si Si Si Ge Si Si Si Ge Si Si Si Ge Si Si Si Ge Si Si Si Ge Si Si Si Ge Si Si Si Ge Si Si Si Ge Si Si Si Ge Si Si Si Ge Si Si H H H H H H Se Nb Se Nb Nb Nb Se Nb Se Se Nb Se Nb Nb Nb Se Nb Se Se Nb Se Nb Nb Nb Se Nb Se Se Nb Se Nb Nb Nb Se Nb Se Se Nb Se Nb Nb Nb Se Nb Se Se Nb Se Nb Nb Nb Se Nb Se Se Nb Se Nb Nb Nb Se Nb Se Se Nb Se Nb Nb Nb Se Nb Se", "substrate_atoms": 116, "positions_from_the_learned_potential_A": [[-2.5, 4.6, 7.96], [-5.39, 1.83, 8.82], [-4.1, 6.06, 8.86], [-2.81, 7.75, 9.79], [-1.4, 3.45, 9.69], [-5.5, 5.16, 10.57], [-4.1, 0.88, 10.58], [-2.75, 2.6, 11.43], [-1.4, 6.9, 11.45], [-5.51, 0.0, 12.3], [-4.08, 4.33, 12.31], [-2.74, 6.05, 13.18], [-1.41, 1.73, 13.17], [-5.5, 3.46, 14.03], [-4.09, 7.78, 14.03], [-2.75, 0.86, 14.9], [-1.4, 5.19, 14.9], [-5.5, 6.92, 15.76], [-4.09, 2.59, 15.76], [-2.75, 4.32, 16.63], [-1.4, 0.0, 16.63], [-5.5, 1.73, 17.49], [-4.09, 6.05, 17.49], [-2.75, 7.78, 18.36], [-1.4, 3.46, 18.36], [-5.5, 5.19, 19.22], [-4.09, 0.86, 19.22], [-2.75, 2.59, 20.09], [-1.4, 6.92, 20.09], [-5.5, 0.0, 20.95], [-4.09, 4.32, 20.95], [-2.75, 6.05, 21.82], [-1.4, 1.73, 21.82], [-5.5, 3.46, 22.68], [-4.09, 7.78, 22.68], [-2.75, 0.86, 23.55], [-1.4, 5.19, 23.55], [-5.5, 6.92, 24.41], [-4.09, 2.59, 24.41], [-2.7, 4.27, 25.34], [-1.34, 0.04, 25.22], [-5.55, 1.74, 26.07], [-4.1, 5.99, 26.1], [-2.72, 7.72, 26.8], [-1.36, 3.42, 27.17], [-5.55, 5.19, 27.82], [-4.0, 0.82, 27.63], [-2.64, 2.32, 28.87], [-1.6, 7.06, 28.71], [-5.49, 8.59, 29.29], [-4.5, 3.69, 29.34], [-3.21, 8.33, 29.99], [-1.47, 5.46, 7.33], [-3.02, 3.71, 6.89], [-6.07, 0.76, 7.98], [-4.45, 2.55, 7.86], [-4.95, 6.64, 7.78], [-1.96, 8.23, 8.67], [-8.0, 4.6, 7.96], [-10.89, 1.83, 8.82], [-9.6, 6.06, 8.86], [-8.3, 7.75, 9.79], [-6.9, 3.45, 9.69], [-0.0, 5.16, 10.57], [-9.6, 0.88, 10.58], [-8.24, 2.6, 11.43], [-6.89, 6.9, 11.45], [-0.01, 0.0, 12.3], [-9.58, 4.33, 12.31], [-8.24, 6.05, 13.18], [-6.91, 1.73, 13.17], [0.0, 3.46, 14.03], [-9.59, 7.78, 14.03], [-8.24, 0.86, 14.9], [-6.9, 5.19, 14.9], [0.0, 6.92, 15.76], [-9.59, 2.59, 15.76], [-8.24, 4.32, 16.63], [-6.9, 0.0, 16.63], [0.0, 1.73, 17.49], [-9.59, 6.05, 17.49], [-8.24, 7.78, 18.36], [-6.9, 3.46, 18.36], [0.0, 5.19, 19.22], [-9.59, 0.86, 19.22], [-8.24, 2.59, 20.09], [-6.9, 6.92, 20.09], [0.0, 0.0, 20.95], [-9.59, 4.32, 20.95], [-8.24, 6.05, 21.82], [-6.9, 1.73, 21.82], [0.0, 3.46, 22.68], [-9.59, 7.78, 22.68], [-8.24, 0.86, 23.55], [-6.9, 5.19, 23.55], [0.0, 6.92, 24.41], [-9.59, 2.59, 24.41], [-8.32, 4.38, 25.25], [-6.96, 8.6, 25.34], [-10.94, 1.75, 26.19], [-9.68, 6.07, 26.26], [-8.29, 7.75, 27.17], [-6.94, 3.49, 26.9], [-0.02, 5.21, 28.16], [-9.59, 0.94, 27.99], [-8.17, 2.7, 28.73], [-7.04, 6.72, 28.95], [-0.27, 0.17, 29.57], [-9.07, 4.68, 29.64], [-6.21, 2.16, 29.94], [-6.97, 5.46, 7.33], [-8.51, 3.71, 6.89], [-0.57, 0.76, 7.98], [-9.94, 2.55, 7.86], [-10.45, 6.64, 7.78], [-7.45, 8.23, 8.67], [-0.18, 7.24, 43.51], [-3.1, 3.37, 43.07], [-0.56, 3.79, 42.72], [-10.19, 5.64, 41.52], [-1.98, 1.97, 41.06], [-2.01, 4.79, 40.63], [-0.63, 6.67, 39.47], [-9.1, 7.06, 38.82], [-0.99, 3.25, 38.69], [-9.79, 6.18, 36.46], [-1.68, 2.37, 36.33], [-1.92, 4.92, 35.71], [-0.51, 6.78, 34.59], [-0.6, 1.0, 34.07], [-0.61, 3.81, 33.68], [-10.25, 5.69, 32.47], [-10.49, 8.27, 32.0], [-2.39, 4.25, 31.72], [-2.92, 0.75, 43.51], [-5.85, 5.54, 43.07], [-3.31, 5.95, 42.72], [-1.95, 7.8, 41.52], [-4.73, 4.13, 41.06], [-4.75, 6.95, 40.63], [-3.38, 0.18, 39.47], [-0.85, 0.57, 38.82], [-3.74, 5.41, 38.69], [-1.54, 8.34, 36.46], [-4.42, 4.53, 36.33], [-4.66, 7.07, 35.69], [-3.28, 0.28, 34.55], [-3.28, 3.08, 34.06], [-3.38, 5.86, 33.67], [-1.99, 7.73, 32.53], [-2.12, 1.52, 31.49], [-5.17, 6.4, 31.74], [-5.67, 2.91, 43.51], [-8.6, 7.7, 43.07], [-6.05, 8.12, 42.72], [-4.69, 1.32, 41.52], [-7.48, 6.29, 41.06], [-7.5, 0.47, 40.63], [-6.12, 2.34, 39.47], [-3.6, 2.74, 38.82], [-6.49, 7.57, 38.69], [-4.29, 1.85, 36.46], [-7.17, 6.69, 36.33], [-7.4, 0.58, 35.67], [-6.0, 2.45, 34.55], [-6.11, 5.26, 34.07], [-6.08, 8.05, 33.63], [-4.65, 1.25, 32.5], [-5.05, 3.74, 31.84], [-7.87, 8.62, 31.74], [-8.42, 5.08, 43.51], [-0.35, 1.21, 43.07], [-8.8, 1.63, 42.72], [-7.44, 3.48, 41.52], [-10.23, 8.45, 41.06], [-10.25, 2.63, 40.63], [-8.87, 4.5, 39.47], [-6.35, 4.9, 38.82], [-9.23, 1.09, 38.69], [-7.04, 4.02, 36.46], [-9.92, 0.2, 36.33], [-10.16, 2.75, 35.7], [-8.81, 4.65, 34.56], [-8.77, 7.4, 34.08], [-8.88, 1.57, 33.66], [-7.53, 3.47, 32.53], [-7.8, 5.93, 31.55], [-10.59, 2.33, 31.74]], "relaxed_positions_A": [[-2.5, 4.6, 7.96], [-5.39, 1.83, 8.82], [-4.1, 6.06, 8.86], [-2.81, 7.75, 9.79], [-1.4, 3.45, 9.69], [-5.5, 5.16, 10.57], [-4.1, 0.88, 10.58], [-2.75, 2.6, 11.43], [-1.4, 6.9, 11.45], [-5.51, 0.0, 12.3], [-4.08, 4.33, 12.31], [-2.74, 6.05, 13.18], [-1.41, 1.73, 13.17], [-5.5, 3.46, 14.03], [-4.09, 7.78, 14.03], [-2.75, 0.86, 14.9], [-1.4, 5.19, 14.9], [-5.5, 6.92, 15.76], [-4.09, 2.59, 15.76], [-2.75, 4.32, 16.63], [-1.4, 0.0, 16.63], [-5.5, 1.73, 17.49], [-4.09, 6.05, 17.49], [-2.75, 7.78, 18.36], [-1.4, 3.46, 18.36], [-5.5, 5.19, 19.22], [-4.09, 0.86, 19.22], [-2.75, 2.59, 20.09], [-1.4, 6.92, 20.09], [-5.5, 0.0, 20.95], [-4.09, 4.32, 20.95], [-2.75, 6.05, 21.82], [-1.4, 1.73, 21.82], [-5.5, 3.46, 22.68], [-4.09, 7.78, 22.68], [-2.75, 0.86, 23.55], [-1.4, 5.19, 23.55], [-5.5, 6.92, 24.41], [-4.09, 2.59, 24.41], [-2.7, 4.27, 25.35], [-1.33, 0.04, 25.22], [-5.55, 1.76, 26.08], [-4.09, 6.0, 26.1], [-2.71, 7.73, 26.8], [-1.37, 3.4, 27.18], [-5.52, 5.23, 27.84], [-3.99, 0.84, 27.62], [-2.63, 2.33, 28.91], [-1.57, 7.06, 28.71], [-5.48, 8.63, 29.33], [-4.47, 3.74, 29.36], [-3.18, 8.4, 29.95], [-1.47, 5.46, 7.33], [-3.02, 3.71, 6.89], [-6.07, 0.76, 7.98], [-4.45, 2.55, 7.86], [-4.95, 6.64, 7.78], [-1.96, 8.23, 8.67], [-8.0, 4.6, 7.96], [-10.89, 1.83, 8.82], [-9.6, 6.06, 8.86], [-8.3, 7.75, 9.79], [-6.9, 3.45, 9.69], [-0.0, 5.16, 10.57], [-9.6, 0.88, 10.58], [-8.24, 2.6, 11.43], [-6.89, 6.9, 11.45], [-0.01, 0.0, 12.3], [-9.58, 4.33, 12.31], [-8.24, 6.05, 13.18], [-6.91, 1.73, 13.17], [0.0, 3.46, 14.03], [-9.59, 7.78, 14.03], [-8.24, 0.86, 14.9], [-6.9, 5.19, 14.9], [0.0, 6.92, 15.76], [-9.59, 2.59, 15.76], [-8.24, 4.32, 16.63], [-6.9, 0.0, 16.63], [0.0, 1.73, 17.49], [-9.59, 6.05, 17.49], [-8.24, 7.78, 18.36], [-6.9, 3.46, 18.36], [0.0, 5.19, 19.22], [-9.59, 0.86, 19.22], [-8.24, 2.59, 20.09], [-6.9, 6.92, 20.09], [0.0, 0.0, 20.95], [-9.59, 4.32, 20.95], [-8.24, 6.05, 21.82], [-6.9, 1.73, 21.82], [0.0, 3.46, 22.68], [-9.59, 7.78, 22.68], [-8.24, 0.86, 23.55], [-6.9, 5.19, 23.55], [0.0, 6.92, 24.41], [-9.59, 2.59, 24.41], [-8.32, 4.38, 25.25], [-6.94, 8.61, 25.34], [-10.94, 1.76, 26.18], [-9.67, 6.08, 26.26], [-8.27, 7.75, 27.17], [-6.92, 3.53, 26.92], [-0.02, 5.19, 28.15], [-9.57, 0.95, 27.97], [-8.15, 2.71, 28.74], [-7.01, 6.76, 28.98], [-0.19, 0.13, 29.55], [-9.09, 4.67, 29.66], [-6.18, 2.19, 29.93], [-6.97, 5.46, 7.33], [-8.51, 3.71, 6.89], [-0.57, 0.76, 7.98], [-9.94, 2.55, 7.86], [-10.45, 6.64, 7.78], [-7.45, 8.23, 8.67], [-0.2, 7.23, 43.55], [-3.13, 3.36, 43.12], [-0.58, 3.78, 42.76], [-10.22, 5.63, 41.57], [-2.01, 1.96, 41.1], [-2.03, 4.78, 40.67], [-0.66, 6.66, 39.51], [-9.12, 7.05, 38.87], [-1.02, 3.24, 38.74], [-9.81, 6.17, 36.5], [-1.7, 2.36, 36.37], [-1.95, 4.91, 35.69], [-0.53, 6.78, 34.62], [-0.62, 0.98, 34.11], [-0.59, 3.78, 33.69], [-10.25, 5.7, 32.49], [-10.54, 8.29, 32.0], [-2.4, 4.23, 31.74], [-2.95, 0.74, 43.55], [-5.87, 5.53, 43.12], [-3.33, 5.94, 42.76], [-1.97, 7.79, 41.57], [-4.76, 4.12, 41.1], [-4.78, 6.95, 40.67], [-3.4, 0.17, 39.51], [-0.88, 0.56, 38.87], [-3.76, 5.4, 38.74], [-1.57, 8.33, 36.5], [-4.45, 4.52, 36.37], [-4.68, 7.06, 35.69], [-3.31, 0.29, 34.57], [-3.31, 3.08, 34.09], [-3.43, 5.89, 33.67], [-2.01, 7.73, 32.56], [-2.12, 1.51, 31.54], [-5.19, 6.39, 31.73], [-5.7, 2.9, 43.55], [-8.62, 7.69, 43.12], [-6.08, 8.11, 42.76], [-4.72, 1.31, 41.57], [-7.51, 6.28, 41.1], [-7.53, 0.46, 40.67], [-6.15, 2.33, 39.51], [-3.63, 2.73, 38.87], [-6.51, 7.56, 38.74], [-4.32, 1.85, 36.5], [-7.2, 6.68, 36.37], [-7.42, 0.57, 35.67], [-6.01, 2.45, 34.57], [-6.13, 5.26, 34.09], [-6.1, 8.03, 33.64], [-4.67, 1.26, 32.52], [-5.06, 3.76, 31.86], [-7.93, 8.58, 31.75], [-8.45, 5.07, 43.55], [-0.38, 1.2, 43.12], [-8.83, 1.62, 42.76], [-7.47, 3.47, 41.57], [-10.25, 8.44, 41.1], [-10.28, 2.62, 40.67], [-8.9, 4.49, 39.51], [-6.38, 4.89, 38.87], [-9.26, 1.08, 38.74], [-7.06, 4.01, 36.5], [-9.95, 0.19, 36.37], [-10.17, 2.76, 35.73], [-8.83, 4.63, 34.59], [-8.81, 7.41, 34.1], [-8.94, 1.59, 33.68], [-7.54, 3.46, 32.55], [-7.79, 5.9, 31.57], [-10.59, 2.34, 31.71]], "largest_force_eV_per_A": 0.072}, "notes_on_the_results": {"warnings": ["Si₃Ge's bare levels, and so the dipole, are those of its partly filled plane, and may be far from a real surface's. So may the line-up, where the crystals hardly bond.", "The joined cell has rearranged, moving an atom of Si in Si₃Ge by 2.7 Å, and another search could end elsewhere."]}, "run_times": ["structure search with the learned potential PET-MAD and D3 (188 atoms): 599 s on 16 vCPUs (AMD EPYC).", "r²SCAN+rVV10 potentials and edges of a bulk crystal in our DFT code (4 atoms): 4 s on 16 vCPUs (AMD EPYC).", "HSE06 band edges of a bulk crystal in our DFT code (4 atoms): 7 s on 16 vCPUs (AMD EPYC).", "r²SCAN+rVV10 relaxation of a slab in our DFT code, 3 runs (72 to 188 atoms): 203 to 1,172 s each on 16 vCPUs (Intel Xeon).", "r²SCAN+rVV10 single point of a slab in our DFT code (188 atoms): 252 s on 60 vCPUs (Intel Xeon).", "r²SCAN+rVV10 single point of a slab in our DFT code, 2 runs (72 to 116 atoms): 96 to 130 s each on 16 vCPUs (Intel Xeon)."]}